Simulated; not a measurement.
{"formula": "Rb3CmBr6", "space_group": "P2_1/c", "property": "magnetic ground state among collinear orders", "method": {"name": "r²SCAN+rVV10", "program": "dft", "known_error": "On compounds of Ce, Yb and the actinides in our tests, it told rightly whether a magnet has a net moment or is an antiferromagnet in 29 of 41, and gave moments to 30 of 43 that have no magnetic order."}, "notes": ["The moments are spins alone, and a site's is that within a sphere whose radius is about 0.4 of its atom's shortest bond.", "The values with spin–orbit coupling rest on a further run, with no atom moved and the spins started along c. All the others leave it out.", "Nearly all the compounds of Cm from which the hull is built are copies of like elements' compounds, so a missing competing phase is likelier than usual.", "The gap of a halide in r²SCAN+rVV10 is typically 25 to 35% too narrow, by our tests.", "With spin–orbit coupling a gap in r²SCAN+rVV10 is usually too narrow, so it needn't be nearer the real one than the gap without."], "caution": "Some of these results are doubtful; see the notes after them.", "values": {"magnetic_order": "ferromagnetic", "kind_of_order_is_decided_in_this_method": false, "net_moment_μB_per_formula_unit": 7.0, "magnetisation_T": 0.21, "site_moments_μB": {"Cm": 6.74}, "with_spin_orbit": {"sizes_of_spin_moments_μB": {"Cm": 6.58}, "net_spin_moment_μB_per_formula_unit": 6.84}, "without_it_on_the_same_k_points": {"sizes_of_spin_moments_μB": {"Cm": 6.74}, "net_spin_moment_μB_per_formula_unit": 7.0}}, "structure": {"cell": {"a": 7.812, "b": 8.693, "c": 13.459, "beta": 122.51}, "sites": [["Rb", "2a", 0, 0, 0], ["Rb", "4e", 0.2067, 0.0899, 0.7457], ["Cm", "2d", 0.5, 0, 0.5], ["Br", "4e", 0.1457, 0.1673, 0.447], ["Br", "4e", 0.272, 0.7187, 0.4259], ["Br", "4e", 0.4052, 0.056, 0.2671]], "relaxed_in": "r²SCAN+rVV10", "starting_structure": "a guess, made by putting other elements into another crystal's structure, with its cell estimated from like compounds, by learned potentials and a fit to DFT's volumes"}, "ground_state": {"method": "r²SCAN+rVV10", "program": "dft", "energy_above_hull_meV_per_atom": 30}, "notes_on_the_results": {"notes": ["The magnetic order is undecided, since the lowest states are too close to rank with confidence. One of them has opposed spins and no net moment, and the values are for another. The spins lie 7.8 Å or more apart and hardly couple, so they would be paramagnetic at all but the lowest temperatures.", "This is the lowest state found from six collinear starts. The gap depends on the order: in r²SCAN+rVV10 and on the same k-points, another state, with opposed spins and no net moment, has a gap that is 0.09 eV wider."]}}